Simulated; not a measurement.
{"formula": "SrInAsO", "space_group": "P6_3mc", "property": "surface energy and band edges", "of": {"face": "(0 0 0 1)", "terminations": ["Sr, with O at 0.66 Å beneath it as cut", "As, with In at 1.00 Å beneath it as cut"]}, "method": {"name": "r²SCAN on a slab", "program": "dft"}, "notes": ["The cut breaks 19.8 Sr–As (3.39 Å) bonds per nm², for the two new faces together.", "The slab's two sides differ, so its energy and stress are their means, and any pair of numbers is in the order of the terminations.", "The slab is bare and stoichiometric. A learned potential (PET-OMat) chose its cut.", "The remaining notes are on the crystal's structure and ground state.", "The gap of an oxide of Zn, Cd, In or tetravalent Sn in r²SCAN is often half the real one."], "caution": "Some of these results are doubtful; see the notes after them.", "structure": {"cell": {"a": 4.184, "c": 12.24}, "sites": [["Sr", "2b", "1/3", "2/3", 0], ["In", "2a", 0, 0, 0.224], ["As", "2b", "1/3", "2/3", 0.3059], ["O", "2a", 0, 0, 0.0539]], "relaxed_in": "r²SCAN", "starting_structure": "a guess, made by putting other elements into another crystal's structure, and relaxing or resizing it with learned potentials", "slab": {"atoms": 16, "thickness_A": 24.5, "surface_cell": {"a": 4.18, "b": 4.18, "gamma": 120.0}}}, "values": {"mean_surface_energy_J_per_m2": null, "ionisation_energy_eV": null, "electron_affinity_eV": null}, "ground_state": {"method": "r²SCAN", "program": "dft", "energy_above_hull_meV_per_atom": 1, "magnetic_order": "none"}, "notes_on_the_results": {"notes": ["As cut, the slab seems to have an electric field inside, from a polar cut or from charge that passes between its sides, and it wasn't relaxed. Another termination of this face needn't have one. Such a field tilts a slab's levels, and makes its energy depend on its thickness. So its figures are unreliable, and none is given as a value."], "on_the_method": {"known_error": "None applies, since it gives no value."}}, "run_times": {"this_property": ["The learned potential PET-OMat, first guess at the structure, which DFT may not use (8 atoms): 8 s on 4 vCPUs (AMD EPYC).", "The learned potential PET-OMat, screening and relaxations of candidate slabs, 4 runs (at most 128 atoms): from 17 s (1 face) to 4.9 min (13 faces) on 16 vCPUs, summing to 6.9 min.", "r²SCAN relaxation in a fixed cell, 7 runs (cell with vacuum): from 27 s (40 atoms, 6 k-points, 5 steps) to 2.2 min (40 atoms, 27 k-points, 6 steps) on 16 vCPUs (Intel Xeon), summing to 7.7 min.", "r²SCAN single point, 14 runs: from 9 s (8 atoms, 50 k-points) to 4.9 min (8 atoms, 1,235 k-points) on 4 vCPUs (Intel Xeon), summing to 15 min.", "r²SCAN single point, 10 runs: from 26 s (40 atoms, 10 k-points, cell with vacuum) to 14 min (80 atoms, 35 k-points, cell with vacuum) on 16 vCPUs, summing to 26 min.", "r²SCAN single point with band energies, 2 runs (cell with vacuum): 82 s (40 atoms, 10 k-points, bands at 21 k-points) and 99 s (64 atoms, 6 k-points, bands at 14 k-points) on 16 vCPUs (Intel Xeon).", "r²SCAN single point with band energies, 2 runs (8 atoms, bands at 1 k-point): 9 s (50 k-points) and 12 s (147 k-points) on 4 vCPUs (Intel Xeon).", "HSE06 single point, 4 runs: from 20 s (8 atoms, 147 k-points) to 96 s (24 atoms, 10 k-points, cell with vacuum) on 16 vCPUs (Intel Xeon), summing to 3.2 min.", "Together these used 14 vCPU-hours.", "These runs were for 5 cuts of its faces together."]}}